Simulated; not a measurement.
{"series": "W clusters on bare AlN(10-10)", "what_changes": "the number of atoms", "about": "These values are gathered from the members' own records, and the series may have further members that aren't given here. A pair of members is compared in the methods that have both. The methods disagree on it if two put it in opposite orders, each by more than any stated margin, and it's otherwise too close to tell if one is within that margin. Signs are counted likewise. A percentage is null where the mean size is within the margin. Agreement between methods doesn't show that they're right.", "quantities": [{"quantity": "binding of the last atom, against a lone adatom, in eV", "methods_and_checks": ["Slab DFT in our DFT code, on the lowest flat and heaped clusters that a search with learned potentials and DFT found. Each semilocal method relaxed those, and any hybrid's or VASP's values are single points. A positive binding is a gain. One that breaks or much stretches a bond of the slab counts as reacted, and is used only where no other was found, or where most clusters react. A cluster is heaped if an atom sits on top of others, or stands over 1.2 Å above one and clearly further from the slab, so an upright one counts. Any other is called flat, and can be tilted, puckered or even three-dimensional. Either may be a saddle. This method missed our own marks against measurements. In r²SCAN+rVV10, dimers' binding on metals had a median error of 47% (0.09 eV; always guessing the measured median gives 34%), too strong in 6 of 14, with the right sign in 10 of 11 changes over 0.1 eV. Lone atoms' binding, nearly all on metals, had a median error of 26% (0.53 eV; always guessing the measured median gives 15%), too strong in 21 of 26, with the right sign in 48 of 62 changes over 0.1 eV. Whether the flat cluster of six is the lower gave the observed wetting in 50 of 59 pairs, and wrongly said 'wets' in 9 and 'does not wet' in 0, while guessing that metals alone are wetted gets 50. No nitride, silica or passivated face was among these. The search can miss a form's lowest cluster, and the slab, its mesh or a sheet's cell can be too small. A search of twice the effort from another seed, on 25 random pairs whose surface mostly stays intact, ended over 0.1 eV lower for 8 of 129 structures and as much higher for 1 (by at most 1.2 eV, or 11% of that one's binding against free atoms). It found 6 forms that the first hadn't, and missed 3. With a denser mesh (and a metal one layer thicker) or a wider sheet, the binding per atom of 12 clusters of four against free atoms moved by at most 0.09 eV (2%). Heaped less flat moved by at most 0.11 eV (10% of its mean size), but for one case whose new search missed the lowest heap, by 2.0 eV."], "members": [{"member": "2 atoms", "r²SCAN+rVV10": 2.92, "PBEsol": 3.24, "rev-vdW-DF2": 3.28, "HSE06+D3(BJ)": 2.78}, {"member": "3 atoms", "r²SCAN+rVV10": 2.68, "PBEsol": 2.85, "rev-vdW-DF2": 2.79}, {"member": "4 atoms", "note": "Its own record lists doubts.", "r²SCAN+rVV10": 2.55, "PBEsol": 2.59, "rev-vdW-DF2": 2.56}, {"member": "5 atoms", "note": "Its own record lists doubts.", "r²SCAN+rVV10": 3.27, "PBEsol": 3.76, "rev-vdW-DF2": 3.61}, {"member": "6 atoms", "note": "Its flat form's atoms differ in height by 0.8 Å, so that form isn't a level layer. Its own record lists doubts.", "r²SCAN+rVV10": 3.43, "PBEsol": 3.49, "rev-vdW-DF2": 3.4}], "agreement": {"margin": 0.05, "all methods": {"on_each_member's_sign": {"agree": 5, "disagree": 0}, "on_each_pair's_order": {"agree": 9, "disagree": 1}}, "PBEsol against r²SCAN+rVV10": {"on_each_member's_sign": {"agree": 5, "disagree": 0}, "on_each_pair's_order": {"agree": 9, "disagree": 1}, "mean_difference": 0.216, "mean_absolute_difference_as_percent_of_the_mean_size": 7.3, "mean_absolute_difference_in_changes_between_members_as_percent_of_their_mean_size": 49.4}, "rev-vdW-DF2 against r²SCAN+rVV10": {"on_each_member's_sign": {"agree": 5, "disagree": 0}, "on_each_pair's_order": {"agree": 9, "disagree": 1}, "mean_difference": 0.158, "mean_absolute_difference_as_percent_of_the_mean_size": 5.7, "mean_absolute_difference_in_changes_between_members_as_percent_of_their_mean_size": 47.2}}}, {"quantity": "energy per atom over the bulk metal, in eV", "methods_and_checks": ["Slab DFT in our DFT code, on the lowest flat and heaped clusters that a search with learned potentials and DFT found. Each semilocal method relaxed those, and any hybrid's or VASP's values are single points. A positive binding is a gain. One that breaks or much stretches a bond of the slab counts as reacted, and is used only where no other was found, or where most clusters react. A cluster is heaped if an atom sits on top of others, or stands over 1.2 Å above one and clearly further from the slab, so an upright one counts. Any other is called flat, and can be tilted, puckered or even three-dimensional. Either may be a saddle. This method missed our own marks against measurements. In r²SCAN+rVV10, dimers' binding on metals had a median error of 47% (0.09 eV; always guessing the measured median gives 34%), too strong in 6 of 14, with the right sign in 10 of 11 changes over 0.1 eV. Lone atoms' binding, nearly all on metals, had a median error of 26% (0.53 eV; always guessing the measured median gives 15%), too strong in 21 of 26, with the right sign in 48 of 62 changes over 0.1 eV. Whether the flat cluster of six is the lower gave the observed wetting in 50 of 59 pairs, and wrongly said 'wets' in 9 and 'does not wet' in 0, while guessing that metals alone are wetted gets 50. No nitride, silica or passivated face was among these. The search can miss a form's lowest cluster, and the slab, its mesh or a sheet's cell can be too small. A search of twice the effort from another seed, on 25 random pairs whose surface mostly stays intact, ended over 0.1 eV lower for 8 of 129 structures and as much higher for 1 (by at most 1.2 eV, or 11% of that one's binding against free atoms). It found 6 forms that the first hadn't, and missed 3. With a denser mesh (and a metal one layer thicker) or a wider sheet, the binding per atom of 12 clusters of four against free atoms moved by at most 0.09 eV (2%). Heaped less flat moved by at most 0.11 eV (10% of its mean size), but for one case whose new search missed the lowest heap, by 2.0 eV."], "members": [{"member": "2 atoms", "r²SCAN+rVV10": 3.61, "PBEsol": 3.56, "rev-vdW-DF2": 3.34}, {"member": "3 atoms", "r²SCAN+rVV10": 3.2, "PBEsol": 3.15, "rev-vdW-DF2": 2.96}, {"member": "4 atoms", "note": "Its own record lists doubts.", "r²SCAN+rVV10": 3.03, "PBEsol": 3.01, "rev-vdW-DF2": 2.83}, {"member": "5 atoms", "note": "Its own record lists doubts.", "r²SCAN+rVV10": 2.79, "PBEsol": 2.69, "rev-vdW-DF2": 2.53}, {"member": "6 atoms", "note": "Its flat form's atoms differ in height by 0.8 Å, so that form isn't a level layer. Its own record lists doubts.", "r²SCAN+rVV10": 2.6, "PBEsol": 2.53, "rev-vdW-DF2": 2.38}], "agreement": {"margin": 0.04, "all methods": {"on_each_member's_sign": {"agree": 5, "disagree": 0}, "on_each_pair's_order": {"agree": 10, "disagree": 0}}, "PBEsol against r²SCAN+rVV10": {"on_each_member's_sign": {"agree": 5, "disagree": 0}, "on_each_pair's_order": {"agree": 10, "disagree": 0}, "mean_difference": -0.058, "mean_absolute_difference_as_percent_of_the_mean_size": 1.9, "mean_absolute_difference_in_changes_between_members_as_percent_of_their_mean_size": 7.4}, "rev-vdW-DF2 against r²SCAN+rVV10": {"on_each_member's_sign": {"agree": 5, "disagree": 0}, "on_each_pair's_order": {"agree": 10, "disagree": 0}, "mean_difference": -0.238, "mean_absolute_difference_as_percent_of_the_mean_size": 7.8, "mean_absolute_difference_in_changes_between_members_as_percent_of_their_mean_size": 7.4}}}, {"quantity": "heaped less flat, for the whole cluster (positive if flat is lower), in eV", "methods_and_checks": ["Slab DFT in our DFT code, on the lowest flat and heaped clusters that a search with learned potentials and DFT found. Each semilocal method relaxed those, and any hybrid's or VASP's values are single points. A positive binding is a gain. One that breaks or much stretches a bond of the slab counts as reacted, and is used only where no other was found, or where most clusters react. A cluster is heaped if an atom sits on top of others, or stands over 1.2 Å above one and clearly further from the slab, so an upright one counts. Any other is called flat, and can be tilted, puckered or even three-dimensional. Either may be a saddle. This method missed our own marks against measurements. In r²SCAN+rVV10, dimers' binding on metals had a median error of 47% (0.09 eV; always guessing the measured median gives 34%), too strong in 6 of 14, with the right sign in 10 of 11 changes over 0.1 eV. Lone atoms' binding, nearly all on metals, had a median error of 26% (0.53 eV; always guessing the measured median gives 15%), too strong in 21 of 26, with the right sign in 48 of 62 changes over 0.1 eV. Whether the flat cluster of six is the lower gave the observed wetting in 50 of 59 pairs, and wrongly said 'wets' in 9 and 'does not wet' in 0, while guessing that metals alone are wetted gets 50. No nitride, silica or passivated face was among these. The search can miss a form's lowest cluster, and the slab, its mesh or a sheet's cell can be too small. A search of twice the effort from another seed, on 25 random pairs whose surface mostly stays intact, ended over 0.1 eV lower for 8 of 129 structures and as much higher for 1 (by at most 1.2 eV, or 11% of that one's binding against free atoms). It found 6 forms that the first hadn't, and missed 3. With a denser mesh (and a metal one layer thicker) or a wider sheet, the binding per atom of 12 clusters of four against free atoms moved by at most 0.09 eV (2%). Heaped less flat moved by at most 0.11 eV (10% of its mean size), but for one case whose new search missed the lowest heap, by 2.0 eV."], "members": [{"member": "3 atoms", "r²SCAN+rVV10": 1.38, "PBEsol": 1.18, "rev-vdW-DF2": 1.15}, {"member": "4 atoms", "note": "Its own record lists doubts.", "r²SCAN+rVV10": 0.67, "PBEsol": 0.29, "rev-vdW-DF2": 0.34, "HSE06+D3(BJ)": 0.62}, {"member": "5 atoms", "note": "Its own record lists doubts.", "r²SCAN+rVV10": 0.54, "PBEsol": 0.54, "rev-vdW-DF2": 0.58}, {"member": "6 atoms", "note": "Its flat form's atoms differ in height by 0.8 Å, so that form isn't a level layer. Its own record lists doubts.", "r²SCAN+rVV10": 0.55, "PBEsol": 0.16, "rev-vdW-DF2": 0.22, "HSE06+D3(BJ)": 0.69}], "agreement": {"margin": 0.05, "all methods": {"on_each_member's_sign": {"agree": 4, "disagree": 0}, "on_each_pair's_order": {"agree": 3, "disagree": 2, "too_close_to_tell": 1}}, "PBEsol against r²SCAN+rVV10": {"on_each_member's_sign": {"agree": 4, "disagree": 0}, "on_each_pair's_order": {"agree": 4, "disagree": 1, "too_close_to_tell": 1}, "mean_difference": -0.242, "mean_absolute_difference_as_percent_of_the_mean_size": 30.9, "mean_absolute_difference_in_changes_between_members_as_percent_of_their_mean_size": 51.1}, "rev-vdW-DF2 against r²SCAN+rVV10": {"on_each_member's_sign": {"agree": 4, "disagree": 0}, "on_each_pair's_order": {"agree": 4, "disagree": 1, "too_close_to_tell": 1}, "mean_difference": -0.213, "mean_absolute_difference_as_percent_of_the_mean_size": 29.6, "mean_absolute_difference_in_changes_between_members_as_percent_of_their_mean_size": 45.8}, "HSE06+D3(BJ) against r²SCAN+rVV10": {"on_each_member's_sign": {"agree": 2, "disagree": 0}, "on_each_pair's_order": {"agree": 0, "disagree": 1}, "mean_difference": 0.045, "mean_absolute_difference_as_percent_of_the_mean_size": 15.6, "mean_absolute_difference_in_changes_between_members_as_percent_of_their_mean_size": 158.3}}}]}